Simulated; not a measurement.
{"material": "P6₃/mmc AuSn(0001) on C2/c Bi₂Ti₄O₁₁(100)", "family": "metals on semiconductors and insulators", "design": {"substrate": "Bi2Ti4O11", "film": "AuSn", "fit": 1}, "method": "One abrupt interface between two stoichiometric slabs in vacuum, at 0 K, with the film strained to the substrate. Indices are on the axes of each space group's standard setting. Each crystal was relaxed beforehand in r²SCAN+rVV10 in VASP. The learned potential PET-MAD ranked its faces and endings, and with D3 chose the arrangement, and but for magnetic metals and some other magnets set the film's thinning and inner displacements and each slab's far face, which DFT holds as they are. r²SCAN+rVV10 in our DFT code (PAW, 480 eV, dipole correction) relaxed up to 6 Å on each side of the interface, and the same atoms of each slab alone, for up to three pairs of endings. The values are those of the pair with the highest work of separation less the cost of its two cuts, which is the potential's less what the bare slabs gain in DFT. Band edges are those of the unstrained bulk crystals in HSE06, plus any spin–orbit shift from r²SCAN in VASP, lined up by the atoms' potentials in each slab's middle, and followed to the interface along any field there.", "check_against_measurements": {"summary": "The barriers were compared with published measurements on 249 pairs, whatever face was measured and with a pair's two barriers related by its measured gap, and were 0.45 eV off for electrons and 0.53 for holes (root mean square), with the largest misses on wide gaps. Their differences between two substrates under one metal beat predicting none, though for electrons only narrowly without the gaps of over 5 eV, but those between two metals on one substrate didn't: they were 0.44 eV off against 0.38, though 70% of those measured at 0.2 eV or more had the right sign. The works were compared with those of 62 pairs, mostly from liquid drops on ceramics or glass and then raised by 28% (the median by which the solid metals' calculated surface energies exceed their liquids' measured surface tensions), and were 0.76 J/m² too high on average, most of all on nitrides, SiC and diamond, and their differences were worse than predicting none (1.04 against 0.54 J/m²). The dipole is unchecked. Where two metals' barriers were calculated to differ by 0.65 eV or more, the measured difference was typically a third of that, so a ranking of metals is the calculation's, and may not hold in real contacts. The 25 electron barriers that were calculated at 0.6 eV or less, with 1.5 eV or more for holes, were 0.5 eV too low on average. About a fifth of the library was added after this comparison: most of its magnets, ordered alloys and semimetals, every crystal of over 24 atoms, and those with Pr, Nd or a noble gas. Eleven electron barriers with those metals, seven of them Cr's, were then 0.77 eV off, or 0.43 without Cr on BN, which was 2.2 eV too low. Three more were stopped unfinished.", "properties": {"electron barrier": {"bar": "missed, with an error in a change of substrate of 0.63 eV, against a bar of 0.40 and 1.31 for predicting no change", "least_change_taken_as_resolved": "0.65 eV"}, "hole barrier": {"bar": "missed, with an error in a change of substrate of 0.80 eV, against a bar of 0.40 and 1.71 for predicting no change", "least_change_taken_as_resolved": "0.8 eV"}}, "failed": {"a barrier's change between two metals on one substrate": "an error of 0.44 eV, against a bar of 0.40 and 0.38 for predicting no change", "work of separation": "an error in a change of 1.04 J/m², against a bar of 0.45 and 0.54 for predicting no change"}}, "known_limit": "Against measurements of liquid metals on crystals with a gap, this method's works of separation did worse than predicting no change. They are those of ideal, clean faces, and can be many times the measured ones, above all on diamond, SiC and nitrides. Our DFT code often warns that a k-mesh, which is shifted off Γ, lacks the crystal's symmetry. For 107 bulk crystals with that warning, the HSE06 gaps were within 0.1 eV of VASP's. Its effect on the slabs is untested.", "warnings": ["Only those faces of Bi₂Ti₄O₁₁ that have small cells were tried, so it may have one of lower energy.", "Nothing tests how far the two crystals would react in time, or whether this interface could be grown. Other faces, endings or oxygen contents can give very different values."], "caution": "Some of these results are doubtful; see the notes after them.", "substrate": {"formula": "Bi2Ti4O11", "space_group": "C2/c", "lattice_lengths_A": [14.6, 3.801, 14.941], "face": "(100)", "cells_in_the_ending": 1, "outer_planes_before_relaxing": "BiO, O at 0.8 Å, O at 1.3 Å, BiO at 2.1 Å (the cut goes through a plane of Bi₂O₂, and leaves it partly filled, with BiO)", "on_the_relaxed_bare_face": "each element's outermost atom lies at a depth of 0.0 Å for O, 0.0 Å for Bi and 2.4 Å for Ti", "hse06_gap_eV": 3.56, "r2scan_rvv10_gap_without_spin_orbit_coupling_eV": 2.52, "spin_orbit_coupling_included": true, "bare_ionisation_energy_eV": 7.04, "bare_electron_affinity_eV": 3.48}, "film": {"formula": "AuSn", "space_group": "P6_3/mmc", "lattice_lengths_A": [4.334, 4.334, 5.586], "face": "(0001)", "cells_in_the_ending": 1, "outer_planes_before_relaxing": "Au, Sn at 1.4 Å, Au at 2.8 Å", "on_the_relaxed_bare_face": "each element's outermost atom lies at a depth of 0.0 Å for Au and 0.3 Å for Sn", "note": "The lattice lengths are the unstrained crystal's, and the bare levels the strained film's.", "bare_work_function_eV": 4.63}, "fit": "7 cells of AuSn(0001) on 2 of Bi₂Ti₄O₁₁(100), with [1-100] along [010], in 113.6 Å² and 274 atoms; the film is strained by +1.3% and −1.5% in the plane and +0.4% along its normal", "values": {"electron_barrier_eV": 0.72, "hole_barrier_eV": 2.84, "work_of_separation_J_per_m2": 0.37, "shortest_distance_across_A": 2.31, "interface_dipole_eV": 0.43}, "standard_errors": {"work_of_separation_J_per_m2": 0.02, "electron_barrier_eV": 0.15, "hole_barrier_eV": 0.15, "shortest_distance_across_A": 0.09}, "definitions": {"electron_barrier_eV": "The substrate's conduction edge less the Fermi level.", "hole_barrier_eV": "The Fermi level less the substrate's valence edge.", "work_of_separation_J_per_m2": "The energy to part the interface into two relaxed slabs, with the film still strained.", "shortest_distance_across_A": "The shortest distance between an atom of the substrate and one of the film.", "interface_dipole_eV": "How far joining raises the film's levels against the substrate's, from where a common vacuum level puts them.", "standard_errors": "Rough allowances for tied endings, a field in a slab, charge in r²SCAN's bands or a semimetal's gap on the k-mesh. They aren't statistical, and leave out the method's own error."}, "search": ["the learned potential PET-MAD, with D3's dispersion, relaxed 32 placings of 2 pairs of endings, and has a work of separation of 0.47 J/m² for this one", "Bi₂Ti₄O₁₁ ends, before relaxing and in one cell of its face, in BiO, O at 0.8 Å, O at 1.3 Å, BiO at 2.1 Å (the cut goes through a plane of Bi₂O₂, and leaves it partly filled, with BiO)", "AuSn ends, before relaxing and in one cell of its face, in Au, Sn at 1.4 Å, Au at 2.8 Å"], "other_endings": ["in the same DFT with AuSn ending in Sn, Au at 1.4 Å, Sn at 2.8 Å, which ranks 0.04 J/m² behind: electron barrier 0.42 eV, hole barrier 3.13 eV, dipole +0.42 eV and work of separation 0.34 J/m², with a bare work function of 4.33 eV for AuSn and Sn–O nearest across (its joined cell's furthest atom, of Bi, moved 0.93 Å; less sure, for charge in r²SCAN's own bands)", "another pair of endings ties with the first, in this ranking or in the potential's alone, so its values could have come first"], "bonding": "shortest distance across 2.31 Å (Au–O, the film's atom first); contacts within 1.17 times their covalent radii and 0.7 Å of both atoms' shortest: Au–O 0.9 per nm² at 2.31 Å, Sn–Bi 0.9 per nm² at 3.30 Å", "structure": {"cell_A": [[-7.603, 0.0, 0.0], [-3.801, -14.941, 0.0], [0.0, 0.0, 51.2]], "symbols": "Bi O O O O Bi Ti Ti O O O O Ti Ti O O O O O O Ti Ti O O O O Ti Ti Bi Bi O O O O O O O O Bi Bi Ti Ti O O O O Ti Ti O O O O O O Ti Ti O O O O Ti Ti Bi Bi O O O O O O O O Bi Bi Ti Ti O O O O Ti Ti O O O O O O Ti Ti O O O O Ti Ti Bi O O O O Bi Bi O O O O Bi Ti Ti O O O O Ti Ti O O O O O O Ti Ti O O O O Ti Ti Bi Bi O O O O O O O O Bi Bi Ti Ti O O O O Ti Ti O O O O O O Ti Ti O O O O Ti Ti Bi Bi O O O O O O O O Bi Bi Ti Ti O O O O Ti Ti O O O O O O Ti Ti O O O O Ti Ti Bi O O O O Bi Sn Au Sn Au Sn Au Sn Au Sn Au Sn Au Sn Au Sn Au Sn Au Sn Au Sn Au Sn Au Sn Au Sn Au Sn Au Sn Au Sn Au Sn Au Sn Au Sn Au Sn Au Sn Au Sn Au Sn Au Sn Au Sn Au Sn Au Sn Au Sn Au Sn Au Sn Au Sn Au Sn Au Sn Au Sn Au", "substrate_atoms": 204, "positions_from_the_learned_potential_A": [[-5.07, -1.43, 6.81], [-6.71, -2.85, 6.7], [-10.41, -14.91, 7.49], [-4.71, -5.37, 7.92], [-4.79, -2.4, 8.68], [-6.9, -3.91, 8.51], [-4.78, -6.7, 9.18], [-6.66, -14.45, 9.25], [-4.75, -14.66, 9.41], [-6.66, -7.19, 9.1], [-4.76, -8.61, 10.0], [-6.65, -1.14, 10.24], [-4.76, -1.34, 10.58], [-6.66, -8.72, 10.52], [-4.76, -5.65, 10.6], [-6.64, -12.89, 10.27], [-4.67, -3.03, 11.3], [-6.69, -10.38, 11.28], [-6.66, -7.78, 12.02], [-4.75, -0.46, 12.14], [-6.65, -12.13, 11.88], [-4.76, -4.63, 12.14], [-6.65, -4.82, 12.48], [-4.76, -12.38, 12.31], [-6.67, -13.75, 13.32], [-4.74, -6.28, 13.32], [-6.62, -6.55, 13.43], [-4.78, -14.02, 13.43], [-6.91, -2.04, 13.88], [-4.5, -9.51, 13.88], [-6.62, -10.97, 13.97], [-4.78, -3.5, 13.97], [-6.7, -8.12, 14.65], [-4.7, -0.65, 14.65], [-6.6, -5.64, 15.22], [-4.8, -13.11, 15.22], [-6.68, -2.79, 15.9], [-4.72, -10.26, 15.9], [-6.4, -11.72, 15.99], [-5.01, -4.25, 15.99], [-6.68, -7.21, 16.45], [-4.72, -14.68, 16.45], [-6.64, -0.01, 16.55], [-4.76, -7.48, 16.55], [-6.66, -8.95, 17.42], [-4.74, -1.48, 17.42], [-6.65, -1.67, 17.79], [-4.75, -9.14, 17.79], [-6.65, -5.92, 17.8], [-4.75, -13.39, 17.8], [-6.56, -3.34, 18.58], [-4.84, -10.81, 18.58], [-4.75, -8.23, 19.36], [-6.65, -0.76, 19.36], [-4.75, -12.48, 19.37], [-6.65, -5.01, 19.37], [-4.74, -5.21, 19.74], [-6.66, -12.68, 19.74], [-4.76, -14.15, 20.61], [-6.64, -6.68, 20.61], [-4.72, -6.95, 20.71], [-6.68, -14.42, 20.71], [-5.01, -2.43, 21.17], [-6.4, -9.9, 21.17], [-4.72, -11.36, 21.26], [-6.68, -3.89, 21.26], [-4.8, -8.51, 21.94], [-6.6, -1.04, 21.94], [-4.7, -6.03, 22.51], [-6.7, -13.51, 22.51], [-4.78, -3.19, 23.19], [-6.62, -10.66, 23.19], [-4.5, -12.11, 23.28], [-6.91, -4.64, 23.28], [-4.78, -7.6, 23.73], [-6.62, -0.13, 23.73], [-4.75, -0.37, 23.97], [-6.66, -7.85, 23.82], [-4.76, -9.33, 24.68], [-6.65, -1.84, 24.79], [-4.77, -2.06, 25.25], [-6.64, -9.51, 25.0], [-4.76, -6.38, 25.16], [-6.59, -13.67, 25.01], [-4.72, -3.77, 25.91], [-6.72, -11.1, 25.88], [-6.64, -8.49, 26.55], [-4.84, -1.26, 26.9], [-6.64, -12.8, 26.56], [-4.78, -5.45, 26.65], [-6.67, -5.55, 27.18], [-4.75, -12.98, 26.99], [-6.64, -14.47, 27.71], [-4.76, -6.95, 28.07], [-6.63, -7.47, 28.0], [-4.78, -14.68, 27.87], [-4.55, -10.3, 28.51], [-6.74, -11.8, 28.48], [-6.6, -8.83, 29.23], [-4.86, -14.27, 29.69], [-4.65, -11.49, 30.29], [-6.71, -12.91, 30.33], [-1.27, -1.43, 6.81], [-2.9, -2.85, 6.7], [-6.61, -14.91, 7.49], [-8.51, -5.37, 7.92], [-0.99, -2.4, 8.68], [-3.1, -3.91, 8.51], [-8.58, -6.7, 9.18], [-10.46, -14.45, 9.25], [-8.55, -14.66, 9.41], [-2.86, -7.19, 9.1], [-8.56, -8.61, 10.0], [-2.85, -1.14, 10.24], [-0.96, -1.34, 10.58], [-2.85, -8.72, 10.52], [-8.56, -5.65, 10.6], [-10.45, -12.89, 10.27], [-0.87, -3.03, 11.3], [-2.89, -10.38, 11.28], [-2.86, -7.78, 12.02], [-0.95, -0.46, 12.14], [-10.45, -12.13, 11.88], [-8.56, -4.63, 12.14], [-2.85, -4.82, 12.48], [-8.56, -12.38, 12.31], [-10.47, -13.75, 13.32], [-8.54, -6.28, 13.32], [-2.82, -6.55, 13.43], [-8.58, -14.02, 13.43], [-3.11, -2.04, 13.88], [-8.3, -9.51, 13.88], [-2.82, -10.97, 13.97], [-0.98, -3.5, 13.97], [-2.9, -8.12, 14.65], [-0.9, -0.65, 14.65], [-2.8, -5.64, 15.22], [-8.6, -13.11, 15.22], [-2.88, -2.79, 15.9], [-8.52, -10.26, 15.9], [-10.2, -11.72, 15.99], [-1.21, -4.25, 15.99], [-2.88, -7.21, 16.45], [-8.52, -14.68, 16.45], [-2.84, -0.01, 16.55], [-8.57, -7.48, 16.55], [-2.86, -8.95, 17.42], [-0.94, -1.48, 17.42], [-2.85, -1.67, 17.79], [-8.55, -9.14, 17.79], [-2.85, -5.92, 17.8], [-8.56, -13.39, 17.8], [-2.76, -3.34, 18.58], [-8.64, -10.81, 18.58], [-8.56, -8.23, 19.36], [-2.85, -0.76, 19.36], [-8.55, -12.48, 19.37], [-2.85, -5.01, 19.37], [-8.54, -5.21, 19.74], [-10.46, -12.68, 19.74], [-8.57, -14.15, 20.61], [-2.84, -6.68, 20.61], [-8.52, -6.95, 20.71], [-10.48, -14.42, 20.71], [-1.21, -2.43, 21.17], [-2.6, -9.9, 21.17], [-8.52, -11.36, 21.26], [-2.88, -3.89, 21.26], [-8.6, -8.51, 21.94], [-2.8, -1.04, 21.94], [-8.51, -6.03, 22.51], [-10.5, -13.51, 22.51], [-0.98, -3.19, 23.19], [-2.82, -10.66, 23.19], [-8.3, -12.11, 23.28], [-3.11, -4.64, 23.28], [-8.58, -7.6, 23.73], [-2.82, -0.13, 23.73], [-0.95, -0.42, 23.93], [-2.86, -7.85, 23.84], [-8.56, -9.33, 24.69], [-2.86, -1.79, 24.86], [-0.95, -2.06, 25.23], [-2.84, -9.52, 24.97], [-8.54, -6.39, 25.17], [-10.53, -13.76, 25.09], [-8.54, -3.78, 25.89], [-2.94, -11.14, 25.79], [-2.88, -8.55, 26.58], [-0.87, -1.25, 26.87], [-10.44, -12.78, 26.58], [-8.54, -5.44, 26.65], [-2.85, -5.58, 27.16], [-8.55, -13.08, 26.84], [-10.45, -14.31, 28.0], [-8.56, -7.02, 28.09], [-2.84, -7.43, 27.94], [-8.53, -14.68, 27.86], [-8.33, -10.28, 28.63], [-10.35, -11.66, 28.41], [-3.03, -8.79, 29.26], [-8.4, -14.21, 29.67], [-8.44, -11.19, 30.53], [-10.55, -13.07, 30.11], [-3.07, -9.35, 44.5], [-4.37, -11.49, 43.3], [-9.47, -11.48, 41.86], [-4.38, -11.48, 40.42], [-3.08, -9.35, 39.01], [-4.38, -11.48, 37.61], [-9.42, -11.53, 36.28], [-4.21, -11.62, 34.76], [-2.98, -9.32, 33.8], [-4.97, -10.14, 32.03], [-6.87, -7.22, 44.5], [-8.17, -9.35, 43.3], [-5.67, -9.35, 41.86], [-8.18, -9.35, 40.42], [-6.88, -7.21, 39.01], [-8.18, -9.35, 37.61], [-5.6, -9.35, 36.24], [-7.98, -9.23, 34.84], [-5.81, -7.71, 32.61], [-8.24, -9.69, 32.16], [-6.87, -2.95, 44.5], [-8.17, -5.08, 43.3], [-5.67, -5.08, 41.86], [-8.18, -5.08, 40.42], [-6.88, -2.94, 39.01], [-8.18, -5.08, 37.61], [-5.75, -5.0, 36.07], [-8.24, -5.11, 34.69], [-7.41, -4.21, 32.15], [-8.25, -6.8, 32.06], [-3.07, -5.08, 44.5], [-4.37, -7.22, 43.3], [-1.87, -7.22, 41.86], [-4.38, -7.21, 40.42], [-3.08, -5.08, 39.01], [-4.38, -7.21, 37.61], [-1.84, -7.17, 36.24], [-4.37, -7.12, 34.86], [-3.05, -5.68, 32.91], [-3.05, -8.06, 31.39], [-10.67, -13.62, 44.5], [-0.56, -0.82, 43.3], [-5.67, -0.81, 41.86], [-0.58, -0.81, 40.42], [-10.69, -13.62, 39.01], [-0.58, -0.81, 37.61], [-5.73, -0.69, 36.22], [-0.72, -0.68, 34.75], [-10.6, -13.75, 33.41], [-1.92, -2.83, 33.32], [-3.07, -0.81, 44.5], [-4.37, -2.95, 43.3], [-1.87, -2.95, 41.86], [-4.38, -2.94, 40.42], [-3.08, -0.81, 39.01], [-4.38, -2.94, 37.61], [-1.85, -2.93, 36.28], [-4.35, -2.64, 34.9], [-3.8, -0.79, 32.82], [-4.75, -3.7, 32.37], [-6.87, -11.49, 44.5], [-8.17, -13.62, 43.3], [-5.67, -13.62, 41.86], [-8.18, -13.62, 40.42], [-6.88, -11.48, 39.01], [-8.18, -13.62, 37.61], [-5.69, -13.61, 36.23], [-8.13, -13.66, 34.66], [-6.75, -11.49, 33.67], [-6.54, -1.62, 32.88]], "relaxed_positions_A": [[-5.07, -1.43, 6.81], [-6.71, -2.85, 6.7], [-10.41, -14.91, 7.49], [-4.71, -5.37, 7.92], [-4.79, -2.4, 8.68], [-6.9, -3.91, 8.51], [-4.78, -6.7, 9.18], [-6.66, -14.45, 9.25], [-4.75, -14.66, 9.41], [-6.66, -7.19, 9.1], [-4.76, -8.61, 10.0], [-6.65, -1.14, 10.24], [-4.76, -1.34, 10.58], [-6.66, -8.72, 10.52], [-4.76, -5.65, 10.6], [-6.64, -12.89, 10.27], [-4.67, -3.03, 11.3], [-6.69, -10.38, 11.28], [-6.66, -7.78, 12.02], [-4.75, -0.46, 12.14], [-6.65, -12.13, 11.88], [-4.76, -4.63, 12.14], [-6.65, -4.82, 12.48], [-4.76, -12.38, 12.31], [-6.67, -13.75, 13.32], [-4.74, -6.28, 13.32], [-6.62, -6.55, 13.43], [-4.78, -14.02, 13.43], [-6.91, -2.04, 13.88], [-4.5, -9.51, 13.88], [-6.62, -10.97, 13.97], [-4.78, -3.5, 13.97], [-6.7, -8.12, 14.65], [-4.7, -0.65, 14.65], [-6.6, -5.64, 15.22], [-4.8, -13.11, 15.22], [-6.68, -2.79, 15.9], [-4.72, -10.26, 15.9], [-6.4, -11.72, 15.99], [-5.01, -4.25, 15.99], [-6.68, -7.21, 16.45], [-4.72, -14.68, 16.45], [-6.64, -0.01, 16.55], [-4.76, -7.48, 16.55], [-6.66, -8.95, 17.42], [-4.74, -1.48, 17.42], [-6.65, -1.67, 17.79], [-4.75, -9.14, 17.79], [-6.65, -5.92, 17.8], [-4.75, -13.39, 17.8], [-6.56, -3.34, 18.58], [-4.84, -10.81, 18.58], [-4.75, -8.23, 19.36], [-6.65, -0.76, 19.36], [-4.75, -12.48, 19.37], [-6.65, -5.01, 19.37], [-4.74, -5.21, 19.74], [-6.66, -12.68, 19.74], [-4.76, -14.15, 20.61], [-6.64, -6.68, 20.61], [-4.72, -6.95, 20.71], [-6.68, -14.42, 20.71], [-5.01, -2.43, 21.17], [-6.4, -9.9, 21.17], [-4.72, -11.36, 21.26], [-6.68, -3.89, 21.26], [-4.8, -8.51, 21.94], [-6.6, -1.04, 21.94], [-4.7, -6.03, 22.51], [-6.7, -13.51, 22.51], [-4.78, -3.19, 23.19], [-6.62, -10.66, 23.19], [-4.5, -12.11, 23.28], [-6.91, -4.64, 23.28], [-4.78, -7.6, 23.73], [-6.62, -0.13, 23.73], [-4.74, -0.35, 23.95], [-6.66, -7.85, 23.8], [-4.76, -9.32, 24.68], [-6.64, -1.84, 24.77], [-4.77, -2.06, 25.26], [-6.65, -9.51, 25.04], [-4.74, -6.38, 25.15], [-6.53, -13.63, 24.98], [-4.68, -3.78, 25.87], [-6.72, -11.09, 25.9], [-6.61, -8.46, 26.54], [-4.87, -1.3, 26.89], [-6.65, -12.81, 26.57], [-4.74, -5.45, 26.65], [-6.64, -5.54, 27.16], [-4.76, -12.93, 27.08], [-6.65, -14.5, 27.6], [-4.71, -6.88, 28.05], [-6.6, -7.47, 28.01], [-4.77, -14.69, 27.91], [-4.69, -10.32, 28.5], [-6.84, -11.82, 28.57], [-6.3, -8.81, 29.19], [-5.01, -14.43, 29.68], [-4.59, -11.5, 30.26], [-6.62, -13.04, 30.38], [-1.27, -1.43, 6.81], [-2.9, -2.85, 6.7], [-6.61, -14.91, 7.49], [-8.51, -5.37, 7.92], [-0.99, -2.4, 8.68], [-3.1, -3.91, 8.51], [-8.58, -6.7, 9.18], [-10.46, -14.45, 9.25], [-8.55, -14.66, 9.41], [-2.86, -7.19, 9.1], [-8.56, -8.61, 10.0], [-2.85, -1.14, 10.24], [-0.96, -1.34, 10.58], [-2.85, -8.72, 10.52], [-8.56, -5.65, 10.6], [-10.45, -12.89, 10.27], [-0.87, -3.03, 11.3], [-2.89, -10.38, 11.28], [-2.86, -7.78, 12.02], [-0.95, -0.46, 12.14], [-10.45, -12.13, 11.88], [-8.56, -4.63, 12.14], [-2.85, -4.82, 12.48], [-8.56, -12.38, 12.31], [-10.47, -13.75, 13.32], [-8.54, -6.28, 13.32], [-2.82, -6.55, 13.43], [-8.58, -14.02, 13.43], [-3.11, -2.04, 13.88], [-8.3, -9.51, 13.88], [-2.82, -10.97, 13.97], [-0.98, -3.5, 13.97], [-2.9, -8.12, 14.65], [-0.9, -0.65, 14.65], [-2.8, -5.64, 15.22], [-8.6, -13.11, 15.22], [-2.88, -2.79, 15.9], [-8.52, -10.26, 15.9], [-10.2, -11.72, 15.99], [-1.21, -4.25, 15.99], [-2.88, -7.21, 16.45], [-8.52, -14.68, 16.45], [-2.84, -0.01, 16.55], [-8.57, -7.48, 16.55], [-2.86, -8.95, 17.42], [-0.94, -1.48, 17.42], [-2.85, -1.67, 17.79], [-8.55, -9.14, 17.79], [-2.85, -5.92, 17.8], [-8.56, -13.39, 17.8], [-2.76, -3.34, 18.58], [-8.64, -10.81, 18.58], [-8.56, -8.23, 19.36], [-2.85, -0.76, 19.36], [-8.55, -12.48, 19.37], [-2.85, -5.01, 19.37], [-8.54, -5.21, 19.74], [-10.46, -12.68, 19.74], [-8.57, -14.15, 20.61], [-2.84, -6.68, 20.61], [-8.52, -6.95, 20.71], [-10.48, -14.42, 20.71], [-1.21, -2.43, 21.17], [-2.6, -9.9, 21.17], [-8.52, -11.36, 21.26], [-2.88, -3.89, 21.26], [-8.6, -8.51, 21.94], [-2.8, -1.04, 21.94], [-8.51, -6.03, 22.51], [-10.5, -13.51, 22.51], [-0.98, -3.19, 23.19], [-2.82, -10.66, 23.19], [-8.3, -12.11, 23.28], [-3.11, -4.64, 23.28], [-8.58, -7.6, 23.73], [-2.82, -0.13, 23.73], [-0.95, -0.44, 23.89], [-2.86, -7.85, 23.81], [-8.56, -9.33, 24.69], [-2.86, -1.79, 24.85], [-0.94, -2.05, 25.24], [-2.85, -9.53, 25.0], [-8.52, -6.39, 25.16], [-10.58, -13.77, 25.09], [-8.52, -3.8, 25.86], [-2.97, -11.17, 25.75], [-2.85, -8.54, 26.57], [-0.86, -1.26, 26.84], [-10.45, -12.78, 26.61], [-8.52, -5.45, 26.65], [-2.8, -5.58, 27.15], [-8.56, -13.13, 26.78], [-10.45, -14.32, 27.97], [-8.52, -7.03, 28.11], [-2.82, -7.44, 27.96], [-8.53, -14.7, 27.85], [-8.49, -10.35, 28.94], [-10.21, -11.64, 28.35], [-3.09, -8.82, 29.2], [-8.35, -14.28, 29.65], [-8.74, -11.53, 30.67], [-10.38, -12.96, 30.2], [-3.1, -9.33, 44.51], [-4.39, -11.47, 43.31], [-9.5, -11.47, 41.86], [-4.4, -11.46, 40.43], [-3.11, -9.33, 39.02], [-4.4, -11.46, 37.62], [-9.54, -11.56, 36.29], [-4.3, -11.69, 34.73], [-3.07, -9.44, 33.65], [-5.22, -9.84, 31.88], [-6.9, -7.2, 44.51], [-8.19, -9.34, 43.31], [-5.7, -9.33, 41.86], [-8.21, -9.33, 40.43], [-6.91, -7.19, 39.02], [-8.2, -9.33, 37.62], [-5.68, -9.39, 36.18], [-8.16, -9.5, 34.9], [-5.7, -7.26, 32.39], [-8.06, -9.27, 32.15], [-6.9, -2.93, 44.51], [-8.19, -5.07, 43.31], [-5.7, -5.06, 41.86], [-8.21, -5.06, 40.43], [-6.91, -2.93, 39.02], [-8.2, -5.06, 37.62], [-5.75, -5.05, 36.03], [-8.2, -5.08, 34.72], [-7.47, -4.02, 32.16], [-8.24, -6.58, 31.7], [-3.1, -5.07, 44.51], [-4.39, -7.2, 43.31], [-1.9, -7.2, 41.86], [-4.4, -7.2, 40.43], [-3.11, -5.06, 39.02], [-4.4, -7.19, 37.62], [-1.87, -7.22, 36.17], [-4.4, -7.25, 34.84], [-2.92, -5.71, 33.0], [-3.05, -7.97, 31.35], [-10.7, -13.6, 44.51], [-0.59, -0.8, 43.31], [-5.7, -0.79, 41.86], [-0.6, -0.79, 40.43], [-10.71, -13.6, 39.02], [-0.6, -0.79, 37.62], [-5.84, -0.64, 36.18], [-0.92, -0.7, 34.58], [-10.65, -13.76, 33.38], [-2.07, -2.97, 33.38], [-3.1, -0.8, 44.51], [-4.39, -2.93, 43.31], [-1.9, -2.93, 41.86], [-4.4, -2.93, 40.43], [-3.11, -0.79, 39.02], [-4.4, -2.93, 37.62], [-1.9, -2.89, 36.29], [-4.43, -2.63, 34.94], [-3.6, -0.72, 32.88], [-4.78, -3.84, 32.5], [-6.9, -11.47, 44.51], [-8.19, -13.6, 43.31], [-5.7, -13.6, 41.86], [-8.21, -13.6, 40.43], [-6.91, -11.46, 39.02], [-8.2, -13.6, 37.62], [-5.74, -13.64, 36.2], [-8.18, -13.61, 34.67], [-6.8, -11.46, 33.52], [-6.33, -1.58, 33.06]], "largest_force_eV_per_A": 0.072}, "notes_on_the_results": {"warnings": ["Bi₂Ti₄O₁₁'s bare levels, and so the dipole, are those of its partly filled plane, and may be far from a real surface's. So may the line-up, where the crystals hardly bond.", "The joined cell has rearranged, moving an atom of Au in AuSn by 3.7 Å, and another search could end elsewhere.", "Alone, the slab of AuSn has rearranged, moving an atom of Au by 3.7 Å, much as in the joined cell. Its bare levels are that slab's, and the work is measured against it."]}, "run_times": ["structure search with the learned potential PET-MAD and D3 (274 atoms): 917 s on 16 vCPUs (AMD EPYC).", "r²SCAN+rVV10 potentials and edges of a bulk crystal in our DFT code (34 atoms): 15 s on 16 vCPUs (AMD EPYC).", "HSE06 band edges of a bulk crystal in our DFT code (34 atoms): 14 s on 60 vCPUs (AMD EPYC).", "r²SCAN+rVV10 relaxation of a slab in our DFT code, 5 runs (70 to 274 atoms): 119 to 2,506 s each on 16 vCPUs (AMD EPYC, Intel Xeon).", "r²SCAN+rVV10 single point of a slab in our DFT code, 2 runs (274 atoms): 302 to 446 s each on 60 vCPUs (Intel Xeon).", "r²SCAN+rVV10 single point of a slab in our DFT code, 3 runs (70 to 204 atoms): 97 to 259 s each on 16 vCPUs (Intel Xeon)."]}